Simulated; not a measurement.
{"series": "Adsorption of SiMe4 on bare oxides", "what_changes": "the oxide", "about": "These values are gathered from the members' own records, and the series may have further members that aren't given here. A pair of members is compared in the methods that have both. The methods disagree on it if two put it in opposite orders, each by more than any stated margin, and it's otherwise too close to tell if one is within that margin. Signs are counted likewise. A percentage is null where the mean size is within the margin. Agreement between methods doesn't show that they're right.", "quantities": [{"quantity": "adsorption energy, in eV", "methods_and_checks": ["Plane-wave PAW DFT, with one adsorbate in a periodic slab's cell. A learned potential proposed the poses, r²SCAN+rVV10 relaxed the best, and the other functionals took its lowest structure, which they relaxed again on metals and left as it was elsewhere, so another form may be lower in them. Each value is for the lowest structure found in which the adsorbate stays whole, counted from the clean slab and the free adsorbate, and is negative for binding. A member that reacted in every start, or in effect in its lowest structure, is missing. Reactions weren't searched for and no barrier was calculated, so a member with no remark on a lower product may be only metastable too. Members can also differ in their cell, as each one's coverage shows, and unlike surfaces in their slab's thickness and in how fully they're ended."], "members": [{"member": "bare MgO(100)", "note": "0.7 per nm²; no bond to the surface; its class is unchecked against measurements", "r²SCAN+rVV10": -0.42, "rev-vdW-DF2": -0.32, "RPBE-D3": -0.59, "HSE06-D3": -0.63, "ωB97M-V": -0.44}, {"member": "bare α-Al₂O₃(0001)", "note": "0.7 per nm²; C partly bonded to the surface's Al at 2.38 Å; its class is unchecked against measurements", "r²SCAN+rVV10": -0.8, "rev-vdW-DF2": -0.66, "RPBE-D3": -0.72, "HSE06-D3": -0.93, "ωB97M-V": -0.8}, {"member": "bare α-quartz SiO₂(0001), closed by siloxane bridges", "note": "0.7 per nm²; no bond to the surface; its class is unchecked against measurements", "r²SCAN+rVV10": -0.29, "rev-vdW-DF2": -0.28, "RPBE-D3": -0.36, "HSE06-D3": -0.4, "ωB97M-V": -0.34}, {"member": "bare anatase TiO₂(101)", "note": "0.9 per nm²; H partly bonded to the surface's Ti at 2.57 Å; its class is unchecked against measurements", "r²SCAN+rVV10": -0.66, "rev-vdW-DF2": -0.51, "RPBE-D3": -0.68, "HSE06-D3": -0.78, "ωB97M-V": -0.69}, {"member": "bare Cu₂O(111)", "note": "0.8 per nm²; C bonded to the surface's Cu at 2.19 Å; counted from another form of the clean slab, 0.11 eV below its first in r²SCAN+rVV10; its class is unchecked against measurements", "r²SCAN+rVV10": -0.81, "rev-vdW-DF2": -0.61, "RPBE-D3": -0.91, "HSE06-D3": -1.01, "ωB97M-V": -0.89}, {"member": "bare β-Ga₂O₃(010)", "note": "0.7 per nm²; C partly bonded to the surface's Ga at 2.51 Å; counted from a metastable form of the clean slab; its class is unchecked against measurements", "r²SCAN+rVV10": -0.9, "rev-vdW-DF2": -0.65, "RPBE-D3": -0.59, "HSE06-D3": -0.92, "ωB97M-V": -0.89}, {"member": "bare bixbyite Y₂O₃(111)", "note": "0.5 per nm²; C bonded to the surface's Y at 3.02 Å; its class is unchecked against measurements", "r²SCAN+rVV10": -0.8, "rev-vdW-DF2": -0.64, "RPBE-D3": -0.76, "HSE06-D3": -0.98, "ωB97M-V": -0.84}, {"member": "bare monoclinic ZrO₂(-111)", "note": "0.8 per nm²; H partly bonded to the surface's Zr at 2.62 Å; its class is unchecked against measurements", "r²SCAN+rVV10": -0.67, "rev-vdW-DF2": -0.52, "RPBE-D3": -0.58, "HSE06-D3": -0.82, "ωB97M-V": -0.73}, {"member": "bare bixbyite In₂O₃(111)", "note": "0.6 per nm²; no bond to the surface; its class is unchecked against measurements; its own record has a doubt", "r²SCAN+rVV10": -0.73, "rev-vdW-DF2": -0.54, "RPBE-D3": -0.61, "HSE06-D3": -0.81, "ωB97M-V": -0.75}, {"member": "bare rutile SnO₂(110)", "note": "0.8 per nm²; C partly bonded to the surface's Sn at 2.83 Å; its class is unchecked against measurements; its own record has a doubt", "r²SCAN+rVV10": -1.17, "rev-vdW-DF2": -0.9, "RPBE-D3": -0.81, "HSE06-D3": -1.25, "ωB97M-V": -1.24}, {"member": "bare hexagonal La₂O₃(0001)", "note": "0.8 per nm²; H partly bonded to the surface's La at 2.88 Å; its class is unchecked against measurements", "r²SCAN+rVV10": -0.48, "rev-vdW-DF2": -0.38, "RPBE-D3": -0.43, "HSE06-D3": -0.68, "ωB97M-V": -0.5}, {"member": "bare monoclinic HfO₂(-111)", "note": "0.8 per nm²; H partly bonded to the surface's Hf at 2.59 Å; its class is unchecked against measurements", "r²SCAN+rVV10": -0.7, "rev-vdW-DF2": -0.51, "RPBE-D3": -0.56, "HSE06-D3": -0.82, "ωB97M-V": -0.75}], "agreement": {"margin": 0.05, "all methods": {"on_each_member's_sign": {"agree": 12, "disagree": 0}, "on_each_pair's_order": {"agree": 39, "disagree": 8, "too_close_to_tell": 19}}, "rev-vdW-DF2 against r²SCAN+rVV10": {"on_each_member's_sign": {"agree": 12, "disagree": 0}, "on_each_pair's_order": {"agree": 53, "disagree": 0, "too_close_to_tell": 13}, "mean_difference": 0.159, "mean_absolute_difference_as_percent_of_the_mean_size": 22.7, "mean_absolute_difference_in_changes_between_members_as_percent_of_their_mean_size": 30.3}, "RPBE-D3 against r²SCAN+rVV10": {"on_each_member's_sign": {"agree": 12, "disagree": 0}, "on_each_pair's_order": {"agree": 42, "disagree": 7, "too_close_to_tell": 17}, "mean_difference": 0.0692, "mean_absolute_difference_as_percent_of_the_mean_size": 18.4, "mean_absolute_difference_in_changes_between_members_as_percent_of_their_mean_size": 68.1}, "HSE06-D3 against r²SCAN+rVV10": {"on_each_member's_sign": {"agree": 12, "disagree": 0}, "on_each_pair's_order": {"agree": 53, "disagree": 2, "too_close_to_tell": 11}, "mean_difference": -0.133, "mean_absolute_difference_as_percent_of_the_mean_size": 19.0, "mean_absolute_difference_in_changes_between_members_as_percent_of_their_mean_size": 25.6}, "ωB97M-V against r²SCAN+rVV10": {"on_each_member's_sign": {"agree": 12, "disagree": 0}, "on_each_pair's_order": {"agree": 54, "disagree": 0, "too_close_to_tell": 12}, "mean_difference": -0.0358, "mean_absolute_difference_as_percent_of_the_mean_size": 5.3, "mean_absolute_difference_in_changes_between_members_as_percent_of_their_mean_size": 12.3}}}]}